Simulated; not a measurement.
{"series": "Local modes of Ge_Al–Si_Al in wurtzite AlN, by charge", "what_changes": "the charge", "about": "These values are gathered from the members' own records, and the series may have further members that aren't given here. A pair of members is compared in the methods that have both. The methods disagree on it if two put it in opposite orders, each by more than any stated margin, and it's otherwise too close to tell if one is within that margin. Signs are counted likewise. A percentage is null where the mean size is within the margin. Agreement between methods doesn't show that they're right.", "quantities": [{"quantity": "the harmonic wavenumber of the highest local vibrational mode of the defect's light atoms and their neighbours, in cm⁻¹", "methods_and_checks": ["Plane-wave PAW DFT in VASP, by finite displacements, in cells of 64 to 224 sites. Each method relaxes the defect itself, on one fixed lattice. A mode counts as local only outside the host's phonon bands, so a defect with none may still vibrate faster than one whose mode lies in a gap between them. Another method's value is for the mode that is highest in r²SCAN, though it may not be that method's own highest. It's r²SCAN's value times their ratio, which may be from a smaller cell or fewer k-points. A small v is a vacancy. For modes of heavier atoms, r²SCAN passed a check against 45 measured lines in semiconductors, with none in an oxide. It found no mode for one. Its harmonic values of the rest were 2.0% off on average and 9% at worst, and its changes between defects in one host were 8% off, with the right sign in 269 of the 270 that were over 3%. HSE06 was about 2% off, and PBEsol and RPBE 3 to 4% too low."], "members": [{"member": "-2", "note": "In r²SCAN it lies 18% above the host's phonon bands. The light atom with the largest share is Si (21%), which is nearest to N at 1.65 Å and N at 1.79 Å.", "r²SCAN": 1058.0, "HSE06": 1064.0, "PBEsol": 1042.0, "RPBE": 1046.0}, {"member": "0", "note": "In r²SCAN it lies 8% above the host's phonon bands. The light atom with the largest share is Si (15%), which is nearest to N at 1.71 Å and N at 1.77 Å.", "r²SCAN": 967.0, "HSE06": 975.0, "PBEsol": 952.0, "RPBE": 957.0}], "agreement": {"margin": 10.0, "all methods": {"on_each_member's_sign": {"agree": 2, "disagree": 0}, "on_each_pair's_order": {"agree": 1, "disagree": 0}}, "HSE06 against r²SCAN": {"on_each_member's_sign": {"agree": 2, "disagree": 0}, "on_each_pair's_order": {"agree": 1, "disagree": 0}, "mean_difference": 7.0, "mean_absolute_difference_as_percent_of_the_mean_size": 0.7, "mean_absolute_difference_in_changes_between_members_as_percent_of_their_mean_size": 2.2}, "PBEsol against r²SCAN": {"on_each_member's_sign": {"agree": 2, "disagree": 0}, "on_each_pair's_order": {"agree": 1, "disagree": 0}, "mean_difference": -15.5, "mean_absolute_difference_as_percent_of_the_mean_size": 1.5, "mean_absolute_difference_in_changes_between_members_as_percent_of_their_mean_size": 1.1}, "RPBE against r²SCAN": {"on_each_member's_sign": {"agree": 2, "disagree": 0}, "on_each_pair's_order": {"agree": 1, "disagree": 0}, "mean_difference": -11.0, "mean_absolute_difference_as_percent_of_the_mean_size": 1.1, "mean_absolute_difference_in_changes_between_members_as_percent_of_their_mean_size": 2.2}}}]}